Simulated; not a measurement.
{"series": "Single impacts of Ar at 50 eV on a free sheet of graphene, aimed at point 2 of an evenly scattered sequence", "what_changes": "the angle from the normal", "about": "These values are gathered from the members' own records, and the series may have further members that aren't given here. A pair of members is compared in the methods that have both. The methods disagree on it if two put it in opposite orders, each by more than any stated margin, and it's otherwise too close to tell if one is within that margin. Signs are counted likewise. A percentage is null where the mean size is within the margin. Agreement between methods doesn't show that they're right.", "quantities": [{"quantity": "the share of its energy that the projectile takes away, in %", "methods_and_checks": ["Each value is from one trajectory of a neutral atom into a slab at rest, by Born–Oppenheimer dynamics in VASP in the functional that is named. In r²SCAN this method passed our check against measured scattering and trapping of noble gases on graphite, which doesn't test damage or sputtering. The periodic cells are small, which can change what leaves and the damage. Such cells were tested against much larger ones with Ar, on a learned potential. Where either cell lost an atom off its top, both lost as many in about 70%. The counts of broken bonds differed by 28% of their mean. Bonds are judged by distance."], "members": [{"member": "0°", "note": "In r²SCAN: The Ar goes right through the slab, and keeps 8.47 eV (16.9% of its energy). Nothing else leaves within 269 fs. Once relaxed, atoms of the slab that have moved by over 1 Å: 2 C (the deepest began level with the host's top). The furthest move is 2.19 Å. Bonds between its remaining atoms that are broken: 4 C–C. New ones: 3 C–C (1.44 to 1.90 Å).", "r²SCAN": 16.9}, {"member": "30°", "note": "In r²SCAN: The Ar is reflected, and keeps 2.50 eV (5.0% of its energy). Nothing else leaves within 249 fs. No bond is left broken or new. Its own record lists a doubt.", "r²SCAN": 5.0}, {"member": "55°", "note": "In r²SCAN: The Ar is reflected, and keeps 24.50 eV (49.0% of its energy). Nothing else leaves within 155 fs. No bond is left broken or new.", "r²SCAN": 49.0}, {"member": "75°", "note": "In r²SCAN: The Ar is reflected, and keeps 45.62 eV (91.2% of its energy). Nothing else leaves within 177 fs. No bond is left broken or new.", "r²SCAN": 91.2}]}, {"quantity": "the projectile's greatest depth beneath the host's highest atom, in Å", "methods_and_checks": ["Each value is from one trajectory of a neutral atom into a slab at rest, by Born–Oppenheimer dynamics in VASP in the functional that is named. In r²SCAN this method passed our check against measured scattering and trapping of noble gases on graphite, which doesn't test damage or sputtering."], "members": [{"member": "0°", "note": "It goes right through the slab."}, {"member": "30°", "note": "Its own record lists a doubt.", "r²SCAN": -0.48}, {"member": "55°", "r²SCAN": -1.19}, {"member": "75°", "r²SCAN": -1.94}]}, {"quantity": "the greatest kinetic energy of any of the slab's atoms, in eV", "methods_and_checks": ["Each value is from one trajectory of a neutral atom into a slab at rest, by Born–Oppenheimer dynamics in VASP in the functional that is named. In r²SCAN this method passed our check against measured scattering and trapping of noble gases on graphite, which doesn't test damage or sputtering."], "members": [{"member": "0°", "r²SCAN": 7.56}, {"member": "30°", "note": "Its own record lists a doubt.", "r²SCAN": 10.57}, {"member": "55°", "r²SCAN": 3.82}, {"member": "75°", "r²SCAN": 0.98}]}, {"quantity": "the potential energy at the step with the greatest force on the projectile, in eV", "methods_and_checks": ["Single points in VASP on structures from one r²SCAN trajectory for each member, counted from the slab at rest and the projectile far away. All the methods share those structures, and what an impact leaves is partly chance, so their agreement doesn't make a jump between members a trend. No such energy has been checked against a measurement."], "members": [{"member": "0°", "r²SCAN": 22.36, "r²SCAN+rVV10": 22.2, "PBEsol": 21.04, "RPBE": 22.61}, {"member": "30°", "note": "Its own record lists a doubt.", "r²SCAN": 19.21, "r²SCAN+rVV10": 19.05, "PBEsol": 18.08, "RPBE": 19.53}, {"member": "55°", "r²SCAN": 10.9, "r²SCAN+rVV10": 10.75, "PBEsol": 10.1, "RPBE": 11.16}, {"member": "75°", "r²SCAN": 3.13, "r²SCAN+rVV10": 3.0, "PBEsol": 2.87, "RPBE": 3.44}], "agreement": {"margin": 0.2, "all methods": {"on_each_member's_sign": {"agree": 4, "disagree": 0}, "on_each_pair's_order": {"agree": 6, "disagree": 0}}, "r²SCAN+rVV10 against r²SCAN": {"on_each_member's_sign": {"agree": 4, "disagree": 0}, "on_each_pair's_order": {"agree": 6, "disagree": 0}, "mean_difference": -0.15, "mean_absolute_difference_as_percent_of_the_mean_size": 1.1, "mean_absolute_difference_in_changes_between_members_as_percent_of_their_mean_size": 0.2}, "PBEsol against r²SCAN": {"on_each_member's_sign": {"agree": 4, "disagree": 0}, "on_each_pair's_order": {"agree": 6, "disagree": 0}, "mean_difference": -0.878, "mean_absolute_difference_as_percent_of_the_mean_size": 6.3, "mean_absolute_difference_in_changes_between_members_as_percent_of_their_mean_size": 5.3}, "RPBE against r²SCAN": {"on_each_member's_sign": {"agree": 4, "disagree": 0}, "on_each_pair's_order": {"agree": 6, "disagree": 0}, "mean_difference": 0.285, "mean_absolute_difference_as_percent_of_the_mean_size": 2.1, "mean_absolute_difference_in_changes_between_members_as_percent_of_their_mean_size": 0.4}}}]}